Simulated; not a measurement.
{"material": "P2₁/c Bi₂O₃(010) on P4₂/mnm SnO₂(101)", "family": "junctions of semiconductors and insulators", "design": {"substrate": "SnO2", "film": "Bi2O3", "fit": 1}, "method": "One abrupt interface between two stoichiometric slabs in vacuum, at 0 K, with the film strained to the substrate. Indices are on the axes of each space group's standard setting. Each crystal was relaxed beforehand in r²SCAN+rVV10 in VASP. The learned potential PET-MAD ranked its faces and endings, and with D3 chose the arrangement, and but for magnetic metals and some other magnets set the film's thinning and inner displacements and each slab's far face, which DFT holds as they are. r²SCAN+rVV10 in our DFT code (PAW, 480 eV, dipole correction) relaxed up to 6 Å on each side of the interface, and the same atoms of each slab alone, for up to three pairs of endings. The values are those of the pair with the highest work of separation less the cost of its two cuts, which is the potential's less what the bare slabs gain in DFT. Band edges are those of the unstrained bulk crystals in HSE06, plus any spin–orbit shift, lined up by the atoms' potentials in each slab's middle, and followed to the interface along any field there. The spin–orbit shifts of Bi₂O₃ are HSE06's own, on that build. They're how far the whole zone's edges move, against the mean potential, when the coupling is turned on. The spin–orbit shifts of SnO₂ are from r²SCAN in VASP.", "check_against_measurements": {"summary": "The valence offsets were compared with published measurements on 103 pairs, whatever face was measured, and the conduction offsets on 40, many of them derived from measured gaps. They were 0.91 and 0.93 eV off (root mean square). Half of the valence offsets were within 0.38 eV, but 19 missed by over 1 eV, and the worst by 3.9 eV. Sorted afterwards, those with a face that is said to be made neutral by a partly filled plane, or with a warning of a field, did no better than predicting no change, and those with a gap of over 6 eV were about 1.2 eV off. The work and the dipole are unchecked. About a fifth of the library was added after this comparison: most of its magnets, ordered alloys and semimetals, every crystal of over 24 atoms, and those with Pr, Nd or a noble gas.", "properties": {"valence offset": {"bar": "missed, with a mean error in a change of 0.92 eV, against a bar of 0.35 and 1.76 for predicting no change", "least_change_taken_as_resolved": "0.95 eV"}, "conduction offset": {"bar": "missed, with a mean error in a change of 0.70 eV, against a bar of 0.35 and 1.42 for predicting no change", "least_change_taken_as_resolved": "0.95 eV"}}}, "warnings": ["Nothing tests how far the two crystals would react in time, or whether this interface could be grown. Other faces, endings or oxygen contents can give very different values."], "caution": "Some of these results are doubtful; see the notes after them.", "substrate": {"formula": "SnO2", "space_group": "P4_2/mnm", "lattice_lengths_A": [4.752, 4.752, 3.205], "face": "(101)", "cells_in_the_ending": 1, "outer_planes_before_relaxing": "O₂, Sn₂ at 0.8 Å, O₂ at 1.6 Å, O₂ at 2.7 Å", "on_the_relaxed_bare_face": "each element's outermost atom lies at a depth of 0.0 Å for O and 0.9 Å for Sn", "hse06_gap_eV": 2.85, "r2scan_rvv10_gap_without_spin_orbit_coupling_eV": 1.75, "spin_orbit_coupling_included": true, "bare_ionisation_energy_eV": 8.7, "bare_electron_affinity_eV": 5.85}, "film": {"formula": "Bi2O3", "space_group": "P2_1/c", "lattice_lengths_A": [5.869, 8.058, 7.445], "face": "(010)", "cells_in_the_ending": 1, "outer_planes_before_relaxing": "BiO, BiO₂ at 1.3 Å, BiO₂ at 2.0 Å", "on_the_relaxed_bare_face": "each element's outermost atom lies at a depth of 0.0 Å for O and 0.1 Å for Bi", "note": "The lattice lengths are the unstrained crystal's, and the bare levels the strained film's.", "hse06_gap_eV": 2.94, "r2scan_rvv10_gap_without_spin_orbit_coupling_eV": 2.6, "spin_orbit_coupling_included": true, "bare_ionisation_energy_eV": 5.72, "bare_electron_affinity_eV": 2.78}, "fit": "2 cells of Bi₂O₃(010) on 3 of SnO₂(101), with [100] along [10-1], in 81.7 Å² and 226 atoms; the film is strained by +3.8% and −2.4% in the plane and +0.4% along its normal", "values": {"valence_offset_eV": 1.7, "conduction_offset_eV": 1.79, "work_of_separation_J_per_m2": 1.08, "shortest_distance_across_A": 1.97, "interface_dipole_eV": -1.28, "alignment": "staggered (type II), with the lower conduction edge in SnO₂ and the higher valence edge in Bi₂O₃"}, "standard_errors": {}, "definitions": {"valence_offset_eV": "The film's valence edge less the substrate's.", "conduction_offset_eV": "The film's conduction edge less the substrate's.", "work_of_separation_J_per_m2": "The energy to part the interface into two relaxed slabs, with the film still strained.", "shortest_distance_across_A": "The shortest distance between an atom of the substrate and one of the film.", "interface_dipole_eV": "How far joining raises the film's levels against the substrate's, from where a common vacuum level puts them."}, "search": ["the learned potential PET-MAD, with D3's dispersion, relaxed 32 placings, and has a work of separation of 1.06 J/m² for this one", "SnO₂ ends, before relaxing and in one cell of its face, in O₂, Sn₂ at 0.8 Å, O₂ at 1.6 Å, O₂ at 2.7 Å", "Bi₂O₃ ends, before relaxing and in one cell of its face, in BiO, BiO₂ at 1.3 Å, BiO₂ at 2.0 Å"], "other_endings": [], "bonding": "shortest distance across 1.97 Å (O–Sn, the film's atom first); contacts within 1.17 times their covalent radii and 0.7 Å of both atoms' shortest: O–Sn 2.4 per nm² at 1.97–2.00 Å, Bi–O 2.4 per nm² at 2.41–2.50 Å", "structure": {"cell_A": [[0.0, 5.732, 0.0], [-14.256, 0.0, 0.0], [0.0, 0.0, 51.84]], "symbols": "O O Sn Sn O O O O Sn Sn O O O O Sn Sn O O O O Sn Sn O O O O Sn Sn O O O O Sn Sn O O O O Sn Sn O O O O Sn Sn O O O O Sn Sn O O O O Sn Sn O O O O Sn Sn O O O O Sn Sn O O O O Sn Sn O O O O Sn Sn O O O O Sn Sn O O O O Sn Sn O O O O Sn Sn O O O O Sn Sn O O O O Sn Sn O O O O Sn Sn O O O O Sn Sn O O O Bi O Bi O O Bi O Bi O O Bi O Bi O O Bi O Bi O O Bi O Bi O O Bi O Bi O O Bi O Bi O O Bi O Bi O O Bi O Bi O O Bi O Bi O O Bi O Bi O O Bi O Bi O O Bi O Bi O O Bi O Bi O O Bi O Bi O O Bi O Bi O O Bi O Bi O O Bi O Bi O O Bi O Bi O O Bi O Bi O", "substrate_atoms": 126, "positions_from_the_learned_potential_A": [[-8.01, 3.85, 6.77], [-8.63, 0.99, 6.77], [-9.32, 5.09, 7.64], [-7.31, 2.23, 7.64], [-6.22, 0.51, 8.34], [-5.66, 3.38, 8.34], [-8.05, 2.03, 9.52], [-8.58, 4.89, 9.52], [-9.54, 3.22, 10.25], [-7.1, 0.36, 10.25], [-6.2, 4.43, 11.07], [-5.68, 1.57, 11.07], [-8.05, 0.23, 12.1], [-8.58, 3.1, 12.1], [-9.5, 1.44, 12.91], [-7.13, 4.3, 12.91], [-6.2, 2.64, 13.72], [-5.68, 5.51, 13.72], [-8.05, 4.17, 14.75], [-8.58, 1.31, 14.75], [-9.5, 5.38, 15.57], [-7.13, 2.51, 15.57], [-6.2, 0.85, 16.38], [-5.68, 3.71, 16.38], [-8.05, 2.38, 17.41], [-8.58, 5.25, 17.41], [-9.5, 3.58, 18.22], [-7.13, 0.72, 18.22], [-6.2, 4.79, 19.03], [-5.68, 1.92, 19.03], [-8.04, 0.62, 20.08], [-8.58, 3.48, 20.07], [-9.51, 1.83, 20.85], [-7.12, 4.69, 20.86], [-6.2, 3.0, 21.58], [-5.67, 0.14, 21.77], [-8.08, 4.47, 22.71], [-8.57, 1.61, 22.7], [-9.6, 5.66, 23.39], [-7.05, 2.76, 23.37], [-6.36, 1.21, 24.43], [-5.86, 4.02, 24.34], [-3.26, 3.85, 6.77], [-3.88, 0.99, 6.77], [-4.57, 5.09, 7.64], [-2.56, 2.23, 7.64], [-1.47, 0.51, 8.34], [-0.91, 3.38, 8.34], [-3.3, 2.03, 9.52], [-3.83, 4.89, 9.52], [-4.78, 3.22, 10.25], [-2.34, 0.36, 10.25], [-1.45, 4.43, 11.07], [-0.93, 1.57, 11.07], [-3.3, 0.23, 12.1], [-3.83, 3.1, 12.1], [-4.75, 1.44, 12.91], [-2.38, 4.3, 12.91], [-1.45, 2.64, 13.72], [-0.92, 5.51, 13.72], [-3.3, 4.17, 14.75], [-3.83, 1.31, 14.75], [-4.75, 5.38, 15.57], [-2.38, 2.51, 15.57], [-1.45, 0.85, 16.38], [-0.92, 3.71, 16.38], [-3.3, 2.38, 17.41], [-3.83, 5.25, 17.41], [-4.75, 3.58, 18.22], [-2.38, 0.72, 18.22], [-1.45, 4.79, 19.03], [-0.92, 1.92, 19.03], [-3.32, 0.56, 20.07], [-3.83, 3.42, 20.07], [-4.72, 1.76, 20.9], [-2.42, 4.64, 20.86], [-1.39, 3.03, 21.63], [-1.0, 0.17, 21.64], [-3.29, 4.45, 22.77], [-3.83, 1.67, 22.85], [-4.79, 5.62, 23.66], [-2.16, 2.8, 23.47], [-1.29, 1.32, 24.46], [-0.99, 4.14, 24.45], [-12.76, 3.85, 6.77], [-13.38, 0.99, 6.77], [-14.07, 5.09, 7.64], [-12.06, 2.23, 7.64], [-10.97, 0.51, 8.34], [-10.42, 3.38, 8.34], [-12.8, 2.03, 9.52], [-13.34, 4.89, 9.52], [-0.03, 3.22, 10.25], [-11.85, 0.36, 10.25], [-10.96, 4.43, 11.07], [-10.43, 1.57, 11.07], [-12.8, 0.23, 12.1], [-13.33, 3.1, 12.1], [0.0, 1.44, 12.91], [-11.88, 4.3, 12.91], [-10.96, 2.64, 13.72], [-10.43, 5.51, 13.72], [-12.8, 4.17, 14.75], [-13.33, 1.31, 14.75], [0.0, 5.38, 15.57], [-11.88, 2.51, 15.57], [-10.96, 0.85, 16.38], [-10.43, 3.71, 16.38], [-12.8, 2.38, 17.41], [-13.33, 5.25, 17.41], [0.0, 3.58, 18.22], [-11.88, 0.72, 18.22], [-10.96, 4.79, 19.03], [-10.43, 1.92, 19.03], [-12.81, 0.56, 20.05], [-13.31, 3.43, 20.06], [-14.21, 1.78, 20.86], [-11.91, 4.64, 20.89], [-10.93, 3.03, 21.73], [-10.45, 0.16, 21.59], [-12.82, 4.54, 22.77], [-13.31, 1.58, 22.73], [-0.2, 5.68, 23.46], [-11.81, 2.78, 23.59], [-10.75, 1.23, 24.38], [-10.4, 4.18, 24.44], [-0.48, 2.14, 45.07], [-13.77, 0.3, 45.0], [-1.1, 5.09, 43.96], [-3.66, 5.02, 43.83], [-5.55, 1.16, 43.67], [-12.72, 1.07, 43.29], [-0.5, 3.15, 43.21], [-2.95, 3.16, 43.07], [-4.67, 2.15, 42.03], [-3.47, 0.21, 41.96], [-14.13, 4.56, 41.02], [-0.99, 0.7, 40.91], [-13.58, 1.64, 39.83], [-3.92, 4.67, 39.79], [-2.01, 2.61, 39.65], [-1.93, 5.57, 39.2], [-0.01, 3.52, 39.06], [-4.6, 0.81, 39.02], [-2.92, 1.75, 37.91], [-4.05, 3.65, 37.79], [-0.49, 2.22, 37.01], [-13.61, 0.32, 36.89], [-1.04, 5.11, 35.78], [-3.57, 4.95, 35.74], [-5.49, 1.27, 35.6], [-12.7, 1.18, 35.15], [-0.35, 3.24, 35.02], [-2.89, 3.07, 34.98], [-4.58, 2.14, 33.87], [-3.45, 0.24, 33.74], [-14.14, 4.54, 32.96], [-1.01, 0.7, 32.84], [-13.58, 1.64, 31.74], [-3.92, 4.67, 31.69], [-2.01, 2.61, 31.56], [-1.93, 5.57, 31.1], [-0.03, 3.48, 30.96], [-4.68, 0.83, 31.03], [-2.9, 1.85, 29.76], [-3.91, 3.82, 29.65], [-0.72, 2.2, 29.0], [-13.85, 0.2, 28.89], [-1.14, 5.12, 27.66], [-3.35, 5.01, 27.56], [-5.67, 1.29, 27.56], [-12.89, 1.31, 27.38], [-0.19, 3.01, 26.82], [-2.95, 3.02, 27.05], [-4.72, 2.35, 25.91], [-3.97, 0.14, 25.48], [-7.61, 5.0, 45.07], [-6.65, 3.16, 45.0], [-8.23, 2.22, 43.96], [-10.78, 2.15, 43.83], [-12.68, 4.03, 43.67], [-5.6, 3.94, 43.29], [-7.63, 0.29, 43.21], [-10.08, 0.29, 43.07], [-11.79, 5.02, 42.03], [-10.6, 3.08, 41.96], [-7.0, 1.69, 41.02], [-8.11, 3.56, 40.91], [-6.45, 4.51, 39.83], [-11.05, 1.8, 39.79], [-9.14, 5.48, 39.65], [-9.05, 2.71, 39.2], [-7.14, 0.65, 39.06], [-11.73, 3.68, 39.02], [-10.05, 4.62, 37.91], [-11.18, 0.78, 37.79], [-7.61, 5.08, 37.01], [-6.48, 3.19, 36.89], [-8.17, 2.25, 35.78], [-10.7, 2.08, 35.74], [-12.62, 4.14, 35.6], [-5.57, 4.05, 35.15], [-7.48, 0.37, 35.02], [-10.02, 0.21, 34.98], [-11.7, 5.0, 33.87], [-10.58, 3.11, 33.74], [-7.01, 1.67, 32.96], [-8.14, 3.57, 32.84], [-6.45, 4.51, 31.74], [-11.05, 1.8, 31.69], [-9.14, 5.48, 31.56], [-9.05, 2.71, 31.1], [-7.05, 0.65, 30.99], [-11.72, 3.71, 31.01], [-10.03, 4.61, 29.84], [-10.97, 0.97, 29.62], [-7.74, 4.99, 28.9], [-6.6, 3.05, 28.84], [-8.29, 2.0, 27.85], [-10.65, 1.93, 27.69], [-12.82, 4.25, 27.7], [-5.79, 4.04, 27.2], [-7.4, 0.13, 26.96], [-10.28, 5.71, 27.01], [-12.02, 5.24, 25.84], [-12.6, 3.09, 25.38]], "relaxed_positions_A": [[-8.01, 3.85, 6.77], [-8.63, 0.99, 6.77], [-9.32, 5.09, 7.64], [-7.31, 2.23, 7.64], [-6.22, 0.51, 8.34], [-5.66, 3.38, 8.34], [-8.05, 2.03, 9.52], [-8.58, 4.89, 9.52], [-9.54, 3.22, 10.25], [-7.1, 0.36, 10.25], [-6.2, 4.43, 11.07], [-5.68, 1.57, 11.07], [-8.05, 0.23, 12.1], [-8.58, 3.1, 12.1], [-9.5, 1.44, 12.91], [-7.13, 4.3, 12.91], [-6.2, 2.64, 13.72], [-5.68, 5.51, 13.72], [-8.05, 4.17, 14.75], [-8.58, 1.31, 14.75], [-9.5, 5.38, 15.57], [-7.13, 2.51, 15.57], [-6.2, 0.85, 16.38], [-5.68, 3.71, 16.38], [-8.05, 2.38, 17.41], [-8.58, 5.25, 17.41], [-9.5, 3.58, 18.22], [-7.13, 0.72, 18.22], [-6.2, 4.79, 19.03], [-5.68, 1.92, 19.03], [-8.04, 0.61, 20.07], [-8.58, 3.48, 20.06], [-9.51, 1.83, 20.85], [-7.12, 4.7, 20.87], [-6.2, 3.0, 21.58], [-5.67, 0.14, 21.75], [-8.09, 4.48, 22.7], [-8.56, 1.62, 22.69], [-9.6, 5.67, 23.39], [-7.05, 2.77, 23.37], [-6.35, 1.22, 24.41], [-5.88, 4.04, 24.33], [-3.26, 3.85, 6.77], [-3.88, 0.99, 6.77], [-4.57, 5.09, 7.64], [-2.56, 2.23, 7.64], [-1.47, 0.51, 8.34], [-0.91, 3.38, 8.34], [-3.3, 2.03, 9.52], [-3.83, 4.89, 9.52], [-4.78, 3.22, 10.25], [-2.34, 0.36, 10.25], [-1.45, 4.43, 11.07], [-0.93, 1.57, 11.07], [-3.3, 0.23, 12.1], [-3.83, 3.1, 12.1], [-4.75, 1.44, 12.91], [-2.38, 4.3, 12.91], [-1.45, 2.64, 13.72], [-0.92, 5.51, 13.72], [-3.3, 4.17, 14.75], [-3.83, 1.31, 14.75], [-4.75, 5.38, 15.57], [-2.38, 2.51, 15.57], [-1.45, 0.85, 16.38], [-0.92, 3.71, 16.38], [-3.3, 2.38, 17.41], [-3.83, 5.25, 17.41], [-4.75, 3.58, 18.22], [-2.38, 0.72, 18.22], [-1.45, 4.79, 19.03], [-0.92, 1.92, 19.03], [-3.32, 0.57, 20.06], [-3.82, 3.43, 20.06], [-4.72, 1.77, 20.91], [-2.42, 4.65, 20.87], [-1.39, 3.02, 21.63], [-0.99, 0.17, 21.64], [-3.31, 4.45, 22.76], [-3.83, 1.66, 22.82], [-4.8, 5.63, 23.66], [-2.18, 2.81, 23.47], [-1.29, 1.33, 24.44], [-0.99, 4.15, 24.42], [-12.76, 3.85, 6.77], [-13.38, 0.99, 6.77], [-14.07, 5.09, 7.64], [-12.06, 2.23, 7.64], [-10.97, 0.51, 8.34], [-10.42, 3.38, 8.34], [-12.8, 2.03, 9.52], [-13.34, 4.89, 9.52], [-0.03, 3.22, 10.25], [-11.85, 0.36, 10.25], [-10.96, 4.43, 11.07], [-10.43, 1.57, 11.07], [-12.8, 0.23, 12.1], [-13.33, 3.1, 12.1], [0.0, 1.44, 12.91], [-11.88, 4.3, 12.91], [-10.96, 2.64, 13.72], [-10.43, 5.51, 13.72], [-12.8, 4.17, 14.75], [-13.33, 1.31, 14.75], [0.0, 5.38, 15.57], [-11.88, 2.51, 15.57], [-10.96, 0.85, 16.38], [-10.43, 3.71, 16.38], [-12.8, 2.38, 17.41], [-13.33, 5.25, 17.41], [0.0, 3.58, 18.22], [-11.88, 0.72, 18.22], [-10.96, 4.79, 19.03], [-10.43, 1.92, 19.03], [-12.82, 0.56, 20.05], [-13.31, 3.43, 20.05], [-14.21, 1.78, 20.87], [-11.91, 4.65, 20.89], [-10.93, 3.03, 21.72], [-10.45, 0.16, 21.59], [-12.82, 4.54, 22.76], [-13.29, 1.59, 22.72], [-0.17, 5.69, 23.48], [-11.8, 2.79, 23.6], [-10.75, 1.24, 24.37], [-10.4, 4.19, 24.42], [-0.52, 2.17, 45.04], [-13.82, 0.33, 44.97], [-1.14, 5.12, 43.93], [-3.7, 5.05, 43.8], [-5.6, 1.2, 43.64], [-12.77, 1.1, 43.26], [-0.54, 3.19, 43.18], [-3.0, 3.19, 43.04], [-4.71, 2.19, 42.0], [-3.51, 0.24, 41.93], [-14.17, 4.59, 40.99], [-1.03, 0.73, 40.88], [-13.62, 1.68, 39.8], [-3.96, 4.7, 39.76], [-2.05, 2.64, 39.62], [-1.97, 5.6, 39.17], [-0.05, 3.55, 39.03], [-4.64, 0.84, 38.99], [-2.96, 1.78, 37.88], [-4.09, 3.68, 37.76], [-0.53, 2.25, 36.98], [-13.65, 0.35, 36.86], [-1.08, 5.14, 35.75], [-3.61, 4.98, 35.71], [-5.53, 1.31, 35.58], [-12.74, 1.21, 35.12], [-0.4, 3.27, 34.99], [-2.93, 3.1, 34.95], [-4.62, 2.17, 33.84], [-3.49, 0.27, 33.71], [-14.18, 4.57, 32.93], [-1.05, 0.73, 32.81], [-13.62, 1.68, 31.71], [-3.96, 4.7, 31.66], [-2.05, 2.64, 31.53], [-1.97, 5.6, 31.07], [-0.08, 3.52, 30.95], [-4.69, 0.86, 30.99], [-2.96, 1.85, 29.75], [-3.97, 3.82, 29.63], [-0.71, 2.19, 28.96], [-13.85, 0.24, 28.91], [-1.14, 5.08, 27.72], [-3.4, 5.0, 27.57], [-5.67, 1.31, 27.53], [-12.88, 1.3, 27.36], [-0.24, 3.04, 26.87], [-2.95, 3.03, 27.05], [-4.69, 2.36, 25.9], [-3.95, 0.14, 25.46], [-7.65, 5.03, 45.04], [-6.69, 3.19, 44.97], [-8.27, 2.25, 43.93], [-10.82, 2.18, 43.8], [-12.72, 4.06, 43.64], [-5.64, 3.97, 43.26], [-7.67, 0.32, 43.18], [-10.12, 0.33, 43.04], [-11.84, 5.05, 42.0], [-10.64, 3.11, 41.93], [-7.05, 1.73, 40.99], [-8.16, 3.6, 40.88], [-6.5, 4.54, 39.8], [-11.09, 1.84, 39.76], [-9.18, 5.51, 39.62], [-9.1, 2.74, 39.17], [-7.18, 0.68, 39.03], [-11.77, 3.71, 38.99], [-10.09, 4.65, 37.88], [-11.22, 0.82, 37.76], [-7.65, 5.11, 36.98], [-6.52, 3.22, 36.86], [-8.21, 2.28, 35.75], [-10.74, 2.11, 35.71], [-12.66, 4.17, 35.58], [-5.61, 4.08, 35.12], [-7.52, 0.4, 34.99], [-10.06, 0.24, 34.95], [-11.75, 5.04, 33.84], [-10.62, 3.14, 33.71], [-7.05, 1.7, 32.93], [-8.18, 3.6, 32.81], [-6.5, 4.54, 31.71], [-11.09, 1.84, 31.66], [-9.18, 5.51, 31.53], [-9.1, 2.74, 31.07], [-7.12, 0.68, 30.98], [-11.75, 3.74, 30.97], [-10.07, 4.63, 29.81], [-11.0, 0.99, 29.59], [-7.74, 5.01, 28.83], [-6.61, 3.1, 28.81], [-8.28, 2.04, 27.77], [-10.73, 1.96, 27.65], [-12.82, 4.27, 27.7], [-5.73, 4.05, 27.17], [-7.43, 0.19, 26.92], [-10.32, 5.73, 26.97], [-12.06, 5.22, 25.84], [-12.58, 3.09, 25.38]], "largest_force_eV_per_A": 0.06}, "notes_on_the_results": {"warnings": ["The joined cell has rearranged, moving an atom of O in Bi₂O₃ by 2.0 Å, and another search could end elsewhere.", "The comparison with measurements had no search of the whole zone, and took every spin–orbit shift from r²SCAN, so it doesn't test how the edges of Bi₂O₃ are found here."]}, "run_times": ["structure search with the learned potential PET-MAD and D3 (226 atoms): 1,351 s on 16 vCPUs (AMD EPYC).", "r²SCAN+rVV10 potentials and edges of a bulk crystal in our DFT code, 2 runs (6 to 20 atoms): 6 to 8 s each on 16 vCPUs (AMD EPYC, Intel Xeon).", "HSE06 band edges of a bulk crystal in our DFT code (6 atoms): 5 s on 16 vCPUs (AMD EPYC).", "HSE06 band edges of a bulk crystal in our DFT code (20 atoms): 19 s on 60 vCPUs (Intel Xeon).", "r²SCAN+rVV10 relaxation of a slab in our DFT code, 3 runs (100 to 226 atoms): 153 to 1,443 s each on 16 vCPUs (AMD EPYC, Intel Xeon).", "r²SCAN+rVV10 single point of a slab in our DFT code, 3 runs (100 to 226 atoms): 73 to 398 s each on 16 vCPUs (AMD EPYC).", "HSE06 band edges of SnO₂, at listed points and over the zone, in our DFT code (6 atoms): 7 s on 16 vCPUs (AMD EPYC).", "HSE06 band edges of Bi₂O₃, at listed points and over the zone, in our DFT code (20 atoms): 18 s on 16 vCPUs (AMD EPYC).", "HSE06 band edges of Bi₂O₃ over the zone, without and with spin–orbit coupling, each started from r²SCAN, in our DFT code (20 atoms): 169 s on 16 vCPUs (Intel Xeon)."]}